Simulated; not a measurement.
{"formula": "Pt2Si3", "space_group": "Pnma", "property": "plasma frequency and Fermi velocity", "method": {"name": "r²SCAN", "program": "The DFT code and BoltzTraP2 26.3.1", "known_error": "In our tests on 28 metals, its plasma frequencies missed the measured ones by 13% in the median and were mostly too high, most of all in the magnets Fe and FeSn, at 1.7 and 2.6 times the measured."}, "notes": ["BoltzTraP2 interpolated the bands from 126 irreducible k-points. The sums over the Fermi surface are at 300 K, without spin–orbit coupling. The plasma frequency is Drude's, unscreened. All electrons are taken to have one mean free path λ, which isn't calculated. Correlations that make electrons heavier are left out."], "structure": {"cell": {"a": 15.877, "b": 3.329, "c": 6.065}, "sites": [["Pt", "4c", 0.0082, 0.25, 0.1981], ["Pt", "4c", 0.3299, 0.25, 0.2079], ["Si", "4c", 0.0686, 0.25, 0.5609], ["Si", "4c", 0.2704, 0.25, 0.8365], ["Si", "4c", 0.3857, 0.25, 0.5894]], "relaxed_in": "r²SCAN", "starting_structure": "a guess, made by putting other elements into another crystal's structure, and relaxing or resizing it with learned potentials"}, "values": {"plasma_frequency_eV": 3.82, "rms_fermi_velocity_1e5_m_per_s": 6.83, "resistivity_times_mean_free_path_1e-16_ohm_m2": 24.3, "lowest_plasma_frequency_eV": 1.69, "highest_plasma_frequency_eV": 5.12, "resistivity_times_mean_free_path_along_best_axis_1e-16_ohm_m2": 13.6, "resistivity_times_mean_free_path_along_worst_axis_1e-16_ohm_m2": 111}, "ground_state": {"method": "r²SCAN", "program": "dft", "energy_above_hull_meV_per_atom": 14, "magnetic_order": "none"}, "notes_on_the_results": {"notes": ["The plasma frequency is 5.12 eV along b, 3.83 along c and 1.69 along a, with a root mean square of 3.82. On their own k-mesh, these sums have 0.19 states per eV and atom at the Fermi level.", "The resistivity times λ is 13.6 × 10⁻¹⁶ Ω m² along b, 24.6 along c and 111 along a, with a harmonic mean of 24.3."]}, "run_times": {"this_property": ["r²SCAN single point with band energies, 3 runs (20 atoms, 140 k-points): from 15 s (bands at 60 k-points) to 30 s (bands at 320 k-points) on 16 vCPUs (AMD EPYC), summing to 65 s.", "BoltzTraP2, band interpolation and Boltzmann transport, 2 runs (20 atoms): 5 s (10 bands, 126 irreducible k-points) and 7 s (9 bands, 60 irreducible k-points) on 4 vCPUs (Intel Xeon).", "Together these used 18 vCPU-minutes."]}}